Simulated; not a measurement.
{"material": "R-3m CdCN₂(01-12) on I-4 Cu₂ZnSnS₄(100)", "family": "junctions of semiconductors and insulators", "design": {"substrate": "Cu2ZnSnS4", "film": "CdCN2", "fit": 1}, "method": "One abrupt interface between two stoichiometric slabs in vacuum, at 0 K, with the film strained to the substrate. Indices are on the axes of each space group's standard setting. Each crystal was relaxed beforehand in r²SCAN+rVV10 in VASP. The learned potential PET-MAD ranked its faces and endings, and with D3 chose the arrangement, and but for magnetic metals and some other magnets set the film's thinning and inner displacements and each slab's far face, which DFT holds as they are. r²SCAN+rVV10 in our DFT code (PAW, 480 eV, dipole correction) relaxed up to 6 Å on each side of the interface, and the same atoms of each slab alone, for up to three pairs of endings. The values are those of the pair with the highest work of separation less the cost of its two cuts, which is the potential's less what the bare slabs gain in DFT. Band edges are those of the unstrained bulk crystals in HSE06, plus any spin–orbit shift from r²SCAN in VASP, lined up by the atoms' potentials in each slab's middle, and followed to the interface along any field there.", "check_against_measurements": {"summary": "The valence offsets were compared with published measurements on 103 pairs, whatever face was measured, and the conduction offsets on 40, many of them derived from measured gaps. They were 0.91 and 0.93 eV off (root mean square). Half of the valence offsets were within 0.38 eV, but 19 missed by over 1 eV, and the worst by 3.9 eV. Sorted afterwards, those with a face that is said to be made neutral by a partly filled plane, or with a warning of a field, did no better than predicting no change, and those with a gap of over 6 eV were about 1.2 eV off. The work and the dipole are unchecked. About a fifth of the library was added after this comparison: most of its magnets, ordered alloys and semimetals, every crystal of over 24 atoms, and those with Pr, Nd or a noble gas.", "properties": {"valence offset": {"bar": "missed, with a mean error in a change of 0.92 eV, against a bar of 0.35 and 1.76 for predicting no change", "least_change_taken_as_resolved": "0.95 eV"}, "conduction offset": {"bar": "missed, with a mean error in a change of 0.70 eV, against a bar of 0.35 and 1.42 for predicting no change", "least_change_taken_as_resolved": "0.95 eV"}}}, "warnings": ["Nothing tests how far the two crystals would react in time, or whether this interface could be grown. Other faces, endings or oxygen contents can give very different values."], "caution": "Some of these results are doubtful; see the notes after them.", "substrate": {"formula": "Cu2ZnSnS4", "space_group": "I-4", "lattice_lengths_A": [5.396, 5.396, 10.769], "face": "(100)", "cells_in_the_ending": 1, "outer_planes_before_relaxing": "S₂, Cu₂ZnSn at 1.4 Å, S₄ at 2.8 Å (the cut goes through a plane of S₄, and leaves it partly filled, with S₂)", "on_the_relaxed_bare_face": "each element's outermost atom lies at a depth of 0.0 Å for S, 1.1 Å for Sn, 1.4 Å for Zn and 1.6 Å for Cu", "hse06_gap_eV": 1.33, "r2scan_rvv10_gap_without_spin_orbit_coupling_eV": 0.49, "spin_orbit_coupling_included": true, "bare_ionisation_energy_eV": 5.68, "bare_electron_affinity_eV": 4.36}, "film": {"formula": "CdCN2", "space_group": "R-3m", "lattice_lengths_A": [3.533, 3.533, 14.586], "face": "(01-12)", "cells_in_the_ending": 1, "outer_planes_before_relaxing": "N, CdC at 0.5 Å, N at 1.0 Å, N at 2.8 Å", "on_the_relaxed_bare_face": "each element's outermost atom lies at a depth of 0.0 Å for N, 0.3 Å for C and 0.3 Å for Cd", "note": "The lattice lengths are the unstrained crystal's, and the bare levels the strained film's.", "hse06_gap_eV": 3.6, "r2scan_rvv10_gap_without_spin_orbit_coupling_eV": 2.73, "spin_orbit_coupling_included": true, "bare_ionisation_energy_eV": 5.6, "bare_electron_affinity_eV": 2.0}, "fit": "3 cells of CdCN₂(01-12) on 1 of Cu₂ZnSnS₄(100), with [01-1-1] along [010], in 58.1 Å² and 156 atoms; the film is strained by +2.3% and +1.6% in the plane and −1.8% along its normal", "values": {"valence_offset_eV": -0.97, "conduction_offset_eV": 1.3, "work_of_separation_J_per_m2": 0.34, "shortest_distance_across_A": 1.79, "interface_dipole_eV": -1.06, "alignment": "straddling (type I), with the lower conduction edge in Cu₂ZnSnS₄ and the higher valence edge in Cu₂ZnSnS₄"}, "standard_errors": {}, "definitions": {"valence_offset_eV": "The film's valence edge less the substrate's.", "conduction_offset_eV": "The film's conduction edge less the substrate's.", "work_of_separation_J_per_m2": "The energy to part the interface into two relaxed slabs, with the film still strained.", "shortest_distance_across_A": "The shortest distance between an atom of the substrate and one of the film.", "interface_dipole_eV": "How far joining raises the film's levels against the substrate's, from where a common vacuum level puts them."}, "search": ["the learned potential PET-MAD, with D3's dispersion, relaxed 64 placings of 2 pairs of endings, and has a work of separation of 0.35 J/m² for this one", "Cu₂ZnSnS₄ ends, before relaxing and in one cell of its face, in S₂, Cu₂ZnSn at 1.4 Å, S₄ at 2.8 Å (the cut goes through a plane of S₄, and leaves it partly filled, with S₂)", "CdCN₂ ends, before relaxing and in one cell of its face, in N, CdC at 0.5 Å, N at 1.0 Å, N at 2.8 Å"], "other_endings": ["in the same DFT with Cu₂ZnSnS₄ ending in another arrangement of the same planes, which ranks 0.07 J/m² behind: valence offset +1.10 eV, conduction offset +3.37 eV, dipole +0.16 eV and work of separation 0.23 J/m², with a bare ionisation energy of 6.54 eV for Cu₂ZnSnS₄ and Cd–S nearest across (its joined cell's furthest atom, of Cu, moved 0.85 Å; less sure, for charge in r²SCAN's own bands)"], "bonding": "shortest distance across 1.79 Å (N–S, the film's atom first); contacts within 1.17 times their covalent radii and 0.7 Å of both atoms' shortest: N–S 1.7 per nm² at 1.79 Å, Cd–S 1.7 per nm² at 2.52 Å", "structure": {"cell_A": [[5.396, 0.0, 0.0], [0.0, 10.769, 0.0], [0.0, 0.0, 57.6]], "symbols": "S S Cu Cu Zn Sn S S S S Cu Cu Zn Sn S S S S Cu Cu Zn Sn S S S S Cu Cu Zn Sn S S S S Cu Cu Zn Sn S S S S Cu Cu Zn Sn S S S S Cu Cu Zn Sn S S S S Cu Cu Zn Sn S S S S Cu Cu Zn Sn S S N Cd C N N Cd C N N Cd C N N Cd C N N Cd C N N Cd C N N Cd C N N Cd C N N Cd C N N Cd C N N Cd C N N Cd C N N Cd C N N Cd C N N Cd C N N Cd C N N Cd C N N Cd C N N Cd C N N Cd C N N Cd C N", "substrate_atoms": 72, "positions_from_the_learned_potential_A": [[3.37, 6.27, 7.36], [1.84, 4.8, 7.26], [0.35, 10.39, 9.24], [2.26, 3.33, 8.85], [5.39, 5.52, 8.65], [2.12, 8.34, 8.47], [1.5, 1.41, 9.78], [4.07, 4.08, 9.94], [4.01, 9.3, 9.95], [1.25, 6.74, 10.16], [2.71, 5.37, 11.25], [5.34, 8.12, 11.4], [2.77, 10.75, 11.25], [0.04, 2.68, 11.34], [4.07, 6.67, 12.6], [1.29, 9.52, 12.62], [1.46, 4.08, 12.71], [4.01, 1.29, 12.73], [5.4, 0.0, 14.01], [2.7, 2.69, 14.01], [5.4, 5.38, 14.01], [2.7, 8.08, 14.01], [1.39, 1.3, 15.28], [3.97, 4.08, 15.32], [4.13, 9.47, 15.4], [1.31, 6.68, 15.44], [2.7, 5.38, 16.71], [5.4, 8.08, 16.71], [2.7, 0.0, 16.71], [5.4, 2.69, 16.71], [4.09, 6.68, 17.98], [1.27, 9.47, 18.01], [1.43, 4.08, 18.1], [4.0, 1.3, 18.14], [5.4, 0.0, 19.41], [2.7, 2.69, 19.41], [5.4, 5.38, 19.41], [2.7, 8.08, 19.41], [1.39, 1.3, 20.68], [3.97, 4.08, 20.71], [4.13, 9.47, 20.8], [1.31, 6.68, 20.83], [2.7, 5.38, 22.1], [5.4, 8.08, 22.1], [2.7, 0.0, 22.1], [5.4, 2.69, 22.1], [4.09, 6.68, 23.37], [1.27, 9.47, 23.41], [1.43, 4.08, 23.5], [4.0, 1.3, 23.53], [5.4, 0.0, 24.8], [2.7, 2.69, 24.8], [5.4, 5.38, 24.8], [2.7, 8.08, 24.8], [1.38, 1.31, 26.05], [3.99, 4.05, 26.11], [4.1, 9.5, 26.18], [1.3, 6.67, 26.21], [2.7, 5.36, 27.47], [5.37, 8.06, 27.46], [2.61, 10.77, 27.51], [0.02, 2.67, 27.54], [4.02, 6.72, 28.7], [1.3, 9.39, 28.77], [1.47, 4.08, 28.91], [3.9, 1.36, 29.0], [4.9, 10.28, 29.66], [3.14, 3.21, 30.1], [0.17, 5.71, 30.0], [3.12, 8.47, 30.3], [4.58, 4.09, 31.5], [1.6, 6.8, 31.35], [4.06, 4.9, 50.34], [2.62, 3.11, 50.02], [5.25, 4.9, 50.1], [1.07, 4.9, 49.83], [2.71, 6.7, 47.67], [1.18, 4.9, 47.4], [3.88, 3.11, 47.31], [5.06, 3.1, 46.96], [1.46, 4.95, 45.08], [5.3, 3.08, 44.61], [2.6, 4.87, 44.61], [3.73, 4.78, 44.14], [0.25, 6.74, 42.31], [4.09, 4.87, 41.84], [1.39, 3.07, 41.84], [2.52, 2.99, 41.37], [4.43, 4.95, 39.54], [2.88, 3.08, 39.07], [0.17, 4.87, 39.07], [1.31, 4.78, 38.6], [3.14, 6.61, 36.7], [1.55, 4.83, 36.3], [4.27, 3.05, 36.26], [0.03, 3.05, 35.82], [1.86, 4.65, 33.92], [0.32, 2.85, 33.52], [2.92, 4.82, 33.38], [4.06, 5.05, 32.9], [4.06, 8.49, 50.34], [2.62, 6.7, 50.02], [5.25, 8.49, 50.1], [1.07, 8.49, 49.83], [2.71, 10.29, 47.67], [1.18, 8.49, 47.4], [3.88, 6.7, 47.31], [5.06, 6.69, 46.96], [1.46, 8.54, 45.08], [5.3, 6.66, 44.61], [2.6, 8.46, 44.61], [3.73, 8.37, 44.14], [0.25, 10.33, 42.31], [4.09, 8.46, 41.84], [1.39, 6.66, 41.84], [2.52, 6.58, 41.37], [4.43, 8.54, 39.54], [2.88, 6.66, 39.07], [0.17, 8.46, 39.07], [1.31, 8.37, 38.6], [3.11, 10.25, 36.76], [1.58, 8.43, 36.34], [4.29, 6.58, 36.25], [0.04, 6.56, 35.8], [1.81, 8.59, 34.08], [0.24, 6.83, 33.5], [2.99, 8.56, 33.7], [4.14, 8.53, 33.32], [4.06, 1.31, 50.34], [2.62, 10.29, 50.02], [5.25, 1.31, 50.1], [1.07, 1.31, 49.83], [2.71, 3.11, 47.67], [1.18, 1.31, 47.4], [3.88, 10.29, 47.31], [5.06, 10.28, 46.96], [1.46, 1.36, 45.08], [5.3, 10.25, 44.61], [2.6, 1.28, 44.61], [3.73, 1.19, 44.14], [0.25, 3.15, 42.31], [4.09, 1.28, 41.84], [1.39, 10.25, 41.84], [2.52, 10.17, 41.37], [4.43, 1.36, 39.54], [2.88, 10.25, 39.07], [0.17, 1.28, 39.07], [1.31, 1.19, 38.6], [3.12, 3.05, 36.7], [1.59, 1.25, 36.29], [4.29, 10.26, 36.39], [0.06, 10.25, 36.02], [1.8, 1.18, 33.85], [0.22, 10.23, 33.68], [3.0, 1.17, 33.53], [4.17, 1.17, 33.24]], "relaxed_positions_A": [[3.37, 6.27, 7.36], [1.84, 4.8, 7.26], [0.35, 10.39, 9.24], [2.26, 3.33, 8.85], [5.39, 5.52, 8.65], [2.12, 8.34, 8.47], [1.5, 1.41, 9.78], [4.07, 4.08, 9.94], [4.01, 9.3, 9.95], [1.25, 6.74, 10.16], [2.71, 5.37, 11.25], [5.34, 8.12, 11.4], [2.77, 10.75, 11.25], [0.04, 2.68, 11.34], [4.07, 6.67, 12.6], [1.29, 9.52, 12.62], [1.46, 4.08, 12.71], [4.01, 1.29, 12.73], [5.4, 0.0, 14.01], [2.7, 2.69, 14.01], [5.4, 5.38, 14.01], [2.7, 8.08, 14.01], [1.39, 1.3, 15.28], [3.97, 4.08, 15.32], [4.13, 9.47, 15.4], [1.31, 6.68, 15.44], [2.7, 5.38, 16.71], [5.4, 8.08, 16.71], [2.7, 0.0, 16.71], [5.4, 2.69, 16.71], [4.09, 6.68, 17.98], [1.27, 9.47, 18.01], [1.43, 4.08, 18.1], [4.0, 1.3, 18.14], [5.4, 0.0, 19.41], [2.7, 2.69, 19.41], [5.4, 5.38, 19.41], [2.7, 8.08, 19.41], [1.39, 1.3, 20.68], [3.97, 4.08, 20.71], [4.13, 9.47, 20.8], [1.31, 6.68, 20.83], [2.7, 5.38, 22.1], [5.4, 8.08, 22.1], [2.7, 0.0, 22.1], [5.4, 2.69, 22.1], [4.09, 6.68, 23.37], [1.27, 9.47, 23.41], [1.43, 4.08, 23.5], [4.0, 1.3, 23.53], [5.4, 0.0, 24.8], [2.7, 2.69, 24.8], [5.4, 5.38, 24.8], [2.7, 8.08, 24.8], [1.38, 1.31, 26.05], [3.98, 4.07, 26.12], [4.11, 9.5, 26.2], [1.29, 6.69, 26.22], [2.66, 5.37, 27.48], [5.38, 8.09, 27.52], [2.62, 10.77, 27.49], [0.01, 2.67, 27.51], [4.02, 6.71, 28.71], [1.34, 9.4, 28.79], [1.46, 4.06, 28.92], [3.92, 1.37, 29.0], [4.95, 10.31, 29.64], [3.14, 3.2, 30.11], [0.17, 5.69, 29.98], [3.16, 8.47, 30.31], [4.53, 4.07, 31.55], [1.58, 6.79, 31.33], [4.06, 4.9, 50.32], [2.62, 3.1, 50.0], [5.25, 4.9, 50.08], [1.07, 4.9, 49.81], [2.71, 6.69, 47.66], [1.19, 4.89, 47.39], [3.89, 3.1, 47.3], [5.06, 3.1, 46.94], [1.47, 4.94, 45.06], [5.3, 3.07, 44.6], [2.6, 4.86, 44.6], [3.74, 4.78, 44.13], [0.26, 6.74, 42.29], [4.09, 4.86, 41.82], [1.39, 3.06, 41.82], [2.52, 2.98, 41.35], [4.44, 4.94, 39.52], [2.88, 3.07, 39.05], [0.18, 4.86, 39.05], [1.31, 4.78, 38.58], [3.15, 6.58, 36.71], [1.56, 4.81, 36.28], [4.26, 3.04, 36.23], [0.01, 3.04, 35.78], [1.81, 4.71, 33.93], [0.35, 2.83, 33.46], [2.88, 4.88, 33.41], [4.01, 5.1, 32.91], [4.06, 8.49, 50.32], [2.62, 6.69, 50.0], [5.25, 8.49, 50.08], [1.07, 8.49, 49.81], [2.71, 10.28, 47.66], [1.19, 8.48, 47.39], [3.89, 6.69, 47.3], [5.06, 6.69, 46.94], [1.47, 8.53, 45.06], [5.3, 6.66, 44.6], [2.6, 8.45, 44.6], [3.74, 8.37, 44.13], [0.26, 10.32, 42.29], [4.09, 8.45, 41.82], [1.39, 6.65, 41.82], [2.52, 6.57, 41.35], [4.44, 8.53, 39.52], [2.88, 6.66, 39.05], [0.18, 8.45, 39.05], [1.31, 8.37, 38.58], [3.12, 10.25, 36.76], [1.58, 8.41, 36.33], [4.3, 6.57, 36.26], [0.05, 6.55, 35.82], [1.82, 8.58, 34.1], [0.28, 6.79, 33.48], [3.01, 8.54, 33.76], [4.16, 8.49, 33.4], [4.06, 1.31, 50.32], [2.62, 10.28, 50.0], [5.25, 1.31, 50.08], [1.07, 1.31, 49.81], [2.71, 3.1, 47.66], [1.19, 1.31, 47.39], [3.89, 10.28, 47.3], [5.06, 10.28, 46.94], [1.47, 1.35, 45.06], [5.3, 10.25, 44.6], [2.6, 1.27, 44.6], [3.74, 1.19, 44.13], [0.26, 3.15, 42.29], [4.09, 1.27, 41.82], [1.39, 10.24, 41.82], [2.52, 10.16, 41.35], [4.44, 1.35, 39.52], [2.88, 10.25, 39.05], [0.18, 1.27, 39.05], [1.31, 1.19, 38.58], [3.12, 3.04, 36.7], [1.6, 1.24, 36.27], [4.29, 10.25, 36.39], [0.07, 10.25, 36.02], [1.81, 1.18, 33.88], [0.25, 10.19, 33.67], [3.01, 1.15, 33.56], [4.19, 1.11, 33.28]], "largest_force_eV_per_A": 0.068}, "notes_on_the_results": {"known_limit": "Our DFT code often warns that a k-mesh, which is shifted off Γ, lacks the crystal's symmetry. For 107 bulk crystals with that warning, the HSE06 gaps were within 0.1 eV of VASP's. Its effect on the slabs is untested. ", "warnings": ["Cu₂ZnSnS₄'s bare levels, and so the dipole, are those of its partly filled plane, and may be far from a real surface's. So may the line-up, where the crystals hardly bond."]}, "run_times": ["structure search with the learned potential PET-MAD and D3 (156 atoms): 546 s on 16 vCPUs (AMD EPYC).", "r²SCAN+rVV10 potentials and edges of a bulk crystal in our DFT code, 2 runs (4 to 8 atoms): 4 to 14 s each on 16 vCPUs (AMD EPYC).", "HSE06 band edges of a bulk crystal in our DFT code, 2 runs (4 to 8 atoms): 6 to 19 s each on 16 vCPUs (AMD EPYC).", "r²SCAN+rVV10 relaxation of a slab in our DFT code, 5 runs (72 to 156 atoms): 55 to 830 s each on 16 vCPUs (AMD EPYC).", "r²SCAN+rVV10 single point of a slab in our DFT code, 5 runs (72 to 156 atoms): 24 to 223 s each on 16 vCPUs (AMD EPYC)."]}